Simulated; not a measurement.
{"reaction": "MoHCp2I + HI → MoCp2I2 + H2", "what": "Protolysis in the gas: the I of HI takes the place of H on Mo, and that leaves with its H.", "abbreviations": {"Cp": "cyclopentadienyl, C5H5"}, "about": "One reaction of two uncharged molecules in the gas. The first is a precursor for atomic layer or chemical vapour deposition, a fragment of one or the product of its earlier exchanges, and the other a co-reactant, etchant, by-product or radical that it may meet. Such reactions run where doses overlap, and are only analogues of those on a surface. The reaction was listed by rule, so the same pair may react faster in another way, and its molecules may never have been made. Each is taken as a monomer, though some, such as BH3 and many of Al's, dimerise. Formulas show which atoms are joined, and no multiple bonds.", "method": {"program": "PySCF 2.15.1, in Gaussian basis sets with density fitting. Elements beyond Kr have scalar-relativistic core potentials, and lighter ones no relativity.", "search": "The learned potential OrbMol-v2 searched each molecule's shapes, conformers and spins. It sought the path from random guesses with the bonds half made, and by drawing the free molecules together, and followed each saddle down on both sides. Isomers of one complex are taken to interconvert freely.", "structures": "The lowest few forms of each molecule and the lowest path's saddles were relaxed in ωB97X-D3(BJ), in def2-TZVP with def2-SVP on C and H. So were that path's intermediates, and the reactants' complex and the deepest one where the potential binds them by over 34 kJ/mol, in one whole spin. That functional also gave the harmonic vibrations (by finite differences), the dipoles, the Mayer bond orders and the Hirshfeld charges, whose free atoms are spherical, spin-restricted Hartree–Fock ones.", "energies": "Single points on those structures in def2-TZVPD, with no counterpoise correction. ωB97M-V is the main method, and each molecule has the spin that is lowest in it. Open shells are unrestricted, and so is a singlet saddle, pair's complex or molecule with a partly filled d shell, where ωB97X-D3(BJ) finds that lower. Those states were tested for stability only in that functional, from which the others start. The d⁰ molecules of Cr, Ru and Os were tested too, unless a doubt says otherwise, but are taken as open shells only where all four functionals prefer that by 8 kJ/mol or more, since exact exchange favours it. Other singlet molecules are restricted and untested. r²SCAN has no exact exchange, and usually puts barriers too low. Spin–orbit coupling is left out, but for the levels of free O, OH and halogen atoms, which are from separate first-order PBE0 runs in our DFT code.", "thermal_terms": "Ideal gases at 1 bar, of rigid rotors with unscaled harmonic vibrations, each in one conformer. The entropy of modes under about 100 cm⁻¹ is damped by Grimme's formula. All the methods share these terms.", "rates": "Transition-state theory from the free reactants over each saddle, with Eckart's tunnelling. That is in series with their meeting, as hard spheres 5 Å across, and with the products' parting, by detailed balance with such a meeting (or for a single product, with its falling apart at kT/h). They're forward rates, in the limit of high pressure, with any complex in a steady state. An error of 10 kJ/mol changes one eightfold at 300 °C. The shared entropies' error can be tenfold too, and isn't in the spread."}, "known_errors": ["Against measurements on small molecules, ωB97M-V missed three of our five marks. Its reaction enthalpies are off by 7 kJ/mol on average (8%) in 27 cases with no transition metal, which passed, and by 20 (24%) in 14 with one, which missed. Its 16 rates of abstraction are off threefold on average, which passed. Its 12 other rates are off twentyfold, and their changes between like cases by 106%, which missed. The worst are its only two of transition metals: Ti(NMe2)4 with NH3 is ten million times too slow, for no known reason, and Fe(CO)4 with H2, which changes spin, 20,000 times too fast. Its 20 activation energies are off by 7 kJ/mol (42%), which missed. In that order CCSD(T), which lacks that Ti case, is off by 6%, 16%, elevenfold, eightfold and 21%. Four more cases have no calculated rate. Nearly all the rates are of silanes and germanes, and none is of Mo, W, Ru, Rh or Ir, nor of an exchange between centres, a silylation, an addition to an oxo or a transfer of O.", "In 47 random cases with a rate, most of them small, a separate search from other random starts gave one over ten times higher in 1 (2%), by 300,000 times, and over ten times lower in 2.", "DFT refines only the potential's lowest saddle for a stage, unless that fails. "], "molecules": {"MoHCp2I": {"spin": "singlet", "reacting_bonds": ["Mo–H 1.65 Å, order 0.83"], "charges_e": ["Mo +0.39"], "dipole_D": 5.73, "symmetry_number": 1}, "HI": {"spin": "singlet", "reacting_bonds": ["H–I 1.61 Å, order 0.99"], "dipole_D": 0.51, "symmetry_number": 1}, "MoCp2I2": {"spin": "singlet", "reacting_bonds": ["Mo–I 2.76 Å, order 0.99"], "charges_e": ["Mo +0.42"], "dipole_D": 8.01, "symmetry_number": 1}, "H2": {"spin": "singlet", "reacting_bonds": ["H–H 0.76 Å, order 1.00"], "dipole_D": 0.0, "symmetry_number": 2}}, "reaction_enthalpy_at_298_K_kJ_mol": {"ωB97M-V": -55.4, "PW6B95-D3(BJ)": -66.6, "PBE0-D3(BJ)": -53.0, "r²SCAN-D4": -49.3, "range": "17.3 kJ/mol, 31% of their mean size", "signs": "agree"}, "of_which_zero_point_kJ_mol": -6.0, "reaction_entropy_at_298_K_J_mol_K": -33.0, "ωB97M-V_reaction_free_energy_at_1_bar_kJ_mol": {"100 °C": -42.9, "200 °C": -39.6, "300 °C": -36.5, "400 °C": -33.5}, "paths": [{"whole_spin": "singlet", "tries": 312, "path": "The lowest found. A lower one may exist.", "stages": [{"imaginary_mode_cm-1": "438i", "enthalpy_over_the_free_reactants_at_298_K_kJ_mol": {"ωB97M-V": 100.2, "PW6B95-D3(BJ)": 81.3, "PBE0-D3(BJ)": 94.6, "r²SCAN-D4": 92.3, "range": "18.9 kJ/mol, 21% of their mean size", "signs": "agree"}, "of_which_zero_point_kJ_mol": 1.0, "entropy_at_298_K_J_mol_K": -134.0, "parting": ["Mo–H 2.64 Å, order 0.14", "H–I 2.70 Å, order 0.03"], "forming": ["Mo–I 3.63 Å, order 0.33", "H–H 0.77 Å, order 0.82"], "other_bonds_between_the_two": ["Mo–H 2.62 Å, order 0.15"], "charge_on_the_first_reactants_atoms_e": 0.55, "structure_Å": "Mo 0.00 0.00 0.00; C 0.96 1.96 0.58; H 0.62 2.94 0.25; C 0.58 1.32 1.81; H -0.17 1.64 2.53; C 1.36 0.15 1.93; H 1.25 -0.59 2.73; C 2.15 0.01 0.76; H 2.83 -0.81 0.55; C 1.91 1.15 -0.09; H 2.42 1.36 -1.03; C -1.03 0.69 -1.85; H -0.50 0.92 -2.77; C -1.38 1.60 -0.80; H -1.16 2.66 -0.79; C -2.13 0.89 0.20; H -2.49 1.27 1.15; C -2.31 -0.43 -0.27; H -2.78 -1.22 0.31; C -1.62 -0.57 -1.50; H -1.56 -1.48 -2.09; H 0.16 -2.61 0.40; I 1.35 -1.60 -1.84; I -1.62 -1.20 3.02; H -0.24 -2.40 1.02"}], "lowest_complexes_found": [{"what": "the reactants' complex", "enthalpy_over_the_free_reactants_at_298_K_kJ_mol": {"ωB97M-V": -19.0, "PW6B95-D3(BJ)": -22.0, "PBE0-D3(BJ)": -26.3, "r²SCAN-D4": -23.3, "range": "7.3 kJ/mol, 32% of their mean size", "signs": "agree"}, "entropy_at_298_K_J_mol_K": -137.9, "parting": ["Mo–H 1.67 Å, order 0.79", "H–I 1.63 Å, order 0.89"], "forming": ["Mo–I 4.41 Å, order 0.04", "H–H 1.64 Å, order 0.06"], "charge_on_the_first_reactants_atoms_e": 0.04}]}], "rates": {"°C": [100, 200, 300, 400], "log10_rate_constant_cm3_per_molecule_and_s": {"ωB97M-V": [-27.5, -24.4, -22.3, -20.9], "PW6B95-D3(BJ)": [-24.8, -22.3, -20.6, -19.4], "PBE0-D3(BJ)": [-26.7, -23.8, -21.8, -20.5], "r²SCAN-D4": [-26.4, -23.5, -21.6, -20.3], "range": [2.7, 2.1, 1.7, 1.5]}, "ωB97M-V_log10_chance_per_collision": [-17.8, -14.8, -12.8, -11.4], "ωB97M-V_limited_at_300_°C_by": "a saddle", "ωB97M-V_tunnelling_factor_at_the_highest_saddle": [1.1, 1.1, 1.1, 1.0]}, "run_times": ["search over shapes, conformers and spins, with the learned potential OrbMol-v2, 4 runs (2 to 23 atoms): 7 to 231 s each on 4 vCPUs (AMD EPYC, Intel Xeon).", "ωB97X-D3(BJ) relaxations and vibrations, and single points in four functionals, in PySCF (23 atoms): 6,690 s on 8 vCPUs (AMD EPYC).", "ωB97X-D3(BJ) relaxations and vibrations, and single points in four functionals, in PySCF, 2 runs (2 atoms): 8 to 11 s each on 4 vCPUs (AMD EPYC).", "ωB97X-D3(BJ) relaxations and vibrations, and single points in four functionals, in PySCF (23 atoms): 5,519 s on 16 vCPUs (AMD EPYC).", "search for a reaction's path, with the learned potential OrbMol-v2, 2 runs (25 atoms): 1,039 to 2,335 s each on 16 vCPUs (AMD EPYC).", "ωB97X-D3(BJ) saddle search and vibrations, and single points in four functionals, in PySCF (25 atoms): 3,248 s on 16 vCPUs (AMD EPYC).", "ωB97X-D3(BJ) relaxation of a complex, its vibrations, and single points in four functionals, in PySCF (25 atoms): 5,382 s on 16 vCPUs (AMD EPYC)."]}